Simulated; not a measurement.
{"material": "P-43m Cu₃NbSe₄(110) on Fd-3m Mg₂GeO₄(110)", "family": "junctions of semiconductors and insulators", "design": {"substrate": "Mg2GeO4", "film": "Cu3NbSe4", "fit": 1}, "method": "One abrupt interface between two stoichiometric slabs in vacuum, at 0 K, with the film strained to the substrate. Indices are on the axes of each space group's standard setting. Each crystal was relaxed beforehand in r²SCAN+rVV10 in VASP. The learned potential PET-MAD ranked its faces and endings, and with D3 chose the arrangement, and but for magnetic metals and some other magnets set the film's thinning and inner displacements and each slab's far face, which DFT holds as they are. r²SCAN+rVV10 in our DFT code (PAW, 480 eV, dipole correction) relaxed up to 6 Å on each side of the interface, and the same atoms of each slab alone, for up to three pairs of endings. The values are those of the pair with the highest work of separation less the cost of its two cuts, which is the potential's less what the bare slabs gain in DFT. Band edges are those of the unstrained bulk crystals in HSE06, plus any spin–orbit shift from r²SCAN in VASP, lined up by the atoms' potentials in each slab's middle, and followed to the interface along any field there.", "check_against_measurements": {"summary": "The valence offsets were compared with published measurements on 103 pairs, whatever face was measured, and the conduction offsets on 40, many of them derived from measured gaps. They were 0.91 and 0.93 eV off (root mean square). Half of the valence offsets were within 0.38 eV, but 19 missed by over 1 eV, and the worst by 3.9 eV. Sorted afterwards, those with a face that is said to be made neutral by a partly filled plane, or with a warning of a field, did no better than predicting no change, and those with a gap of over 6 eV were about 1.2 eV off. The work and the dipole are unchecked. About a fifth of the library was added after this comparison: most of its magnets, ordered alloys and semimetals, every crystal of over 24 atoms, and those with Pr, Nd or a noble gas.", "properties": {"valence offset": {"bar": "missed, with a mean error in a change of 0.92 eV, against a bar of 0.35 and 1.76 for predicting no change", "least_change_taken_as_resolved": "0.95 eV"}, "conduction offset": {"bar": "missed, with a mean error in a change of 0.70 eV, against a bar of 0.35 and 1.42 for predicting no change", "least_change_taken_as_resolved": "0.95 eV"}}}, "known_limit": "Our DFT code often warns that a k-mesh, which is shifted off Γ, lacks the crystal's symmetry. For 107 bulk crystals with that warning, the HSE06 gaps were within 0.1 eV of VASP's. Its effect on the slabs is untested.", "warnings": ["Nothing tests how far the two crystals would react in time, or whether this interface could be grown. Other faces, endings or oxygen contents can give very different values."], "caution": "Some of these results are doubtful; see the notes after them.", "substrate": {"formula": "Mg2GeO4", "space_group": "Fd-3m", "lattice_lengths_A": [8.221, 8.221, 8.221], "face": "(110)", "cells_in_the_ending": 1, "outer_planes_before_relaxing": "MgO₂, Mg₂Ge₂O₄ at 1.5 Å, Mg₂O₄ at 2.9 Å (the cut goes through a plane of Mg₂O₄, and leaves it partly filled, with MgO₂)", "on_the_relaxed_bare_face": "each element's outermost atom lies at a depth of 0.0 Å for Mg, 0.0 Å for O and 1.4 Å for Ge", "hse06_gap_eV": 5.25, "r2scan_rvv10_gap_without_spin_orbit_coupling_eV": 4.12, "spin_orbit_coupling_included": true, "bare_ionisation_energy_eV": 8.78, "bare_electron_affinity_eV": 3.53}, "film": {"formula": "Cu3NbSe4", "space_group": "P-43m", "lattice_lengths_A": [5.622, 5.622, 5.622], "face": "(110)", "cells_in_the_ending": 1, "outer_planes_before_relaxing": "CuSe, CuNbSe₂ at 2.0 Å (the cut goes through a plane of Cu₂Se₂, and leaves it partly filled, with CuSe)", "on_the_relaxed_bare_face": "each element's outermost atom lies at a depth of 0.0 Å for Se, 1.8 Å for Nb and 2.0 Å for Cu", "note": "The lattice lengths are the unstrained crystal's, and the bare levels the strained film's.", "hse06_gap_eV": 2.15, "r2scan_rvv10_gap_without_spin_orbit_coupling_eV": 1.51, "spin_orbit_coupling_included": true, "bare_ionisation_energy_eV": 6.82, "bare_electron_affinity_eV": 4.67}, "fit": "1 cell of Cu₃NbSe₄(110) on 1 of Mg₂GeO₄(110), with [001] along [1-10], in 47.8 Å² and 146 atoms; the film is strained by +3.4% and +3.4% in the plane and −2.1% along its normal", "values": {"valence_offset_eV": 2.65, "conduction_offset_eV": -0.45, "work_of_separation_J_per_m2": 1.32, "shortest_distance_across_A": 1.79, "interface_dipole_eV": 0.69, "alignment": "straddling (type I), with the lower conduction edge in Cu₃NbSe₄ and the higher valence edge in Cu₃NbSe₄"}, "standard_errors": {}, "definitions": {"valence_offset_eV": "The film's valence edge less the substrate's.", "conduction_offset_eV": "The film's conduction edge less the substrate's.", "work_of_separation_J_per_m2": "The energy to part the interface into two relaxed slabs, with the film still strained.", "shortest_distance_across_A": "The shortest distance between an atom of the substrate and one of the film.", "interface_dipole_eV": "How far joining raises the film's levels against the substrate's, from where a common vacuum level puts them."}, "search": ["the learned potential PET-MAD, with D3's dispersion, relaxed 32 placings of 2 pairs of endings, and has a work of separation of 1.32 J/m² for this one", "Mg₂GeO₄ ends, before relaxing and in one cell of its face, in MgO₂, Mg₂Ge₂O₄ at 1.5 Å, Mg₂O₄ at 2.9 Å (the cut goes through a plane of Mg₂O₄, and leaves it partly filled, with MgO₂)", "Cu₃NbSe₄ ends, before relaxing and in one cell of its face, in CuSe, CuNbSe₂ at 2.0 Å (the cut goes through a plane of Cu₂Se₂, and leaves it partly filled, with CuSe)"], "other_endings": ["in the same DFT with Mg₂GeO₄ ending in another arrangement of the same planes, which ranks 0.06 J/m² behind: valence offset +2.50 eV, conduction offset −0.60 eV, dipole +1.42 eV and work of separation 1.24 J/m², with a bare ionisation energy of 7.90 eV for Mg₂GeO₄ and Cu–O nearest across (its joined cell's furthest atom, of Mg, moved 1.22 Å; less sure, for a rearranged joined cell, a rearranged bare slab and the start of a reaction or of mixing)"], "bonding": "shortest distance across 1.79 Å (Cu–O, the film's atom first); contacts within 1.17 times their covalent radii and 0.7 Å of both atoms' shortest: Cu–O 2.1 per nm² at 1.79 Å, Nb–O 2.1 per nm² at 2.22 Å, Se–Ge 2.1 per nm² at 2.43 Å, Se–Mg 2.1 per nm² at 2.60 Å", "structure": {"cell_A": [[5.813, 0.0, 0.0], [0.0, 8.221, 0.0], [0.0, 0.0, 57.6]], "symbols": "O Mg O Mg Mg Ge Ge O O O O O O Mg Mg O O Mg Mg Ge Ge O O O O O O Mg Mg O O Mg Mg Ge Ge O O O O O O Mg Mg O O Mg Mg Ge Ge O O O O O O Mg Mg O O Mg Mg Ge Ge O O O O O O Mg Mg O O Mg Mg Ge Ge O O O O O O Mg Mg O O Mg Mg Ge Ge O O O O O Mg O Se Cu Cu Nb Se Se Se Cu Cu Se Cu Nb Se Se Se Cu Cu Se Cu Nb Se Se Se Cu Cu Se Cu Nb Se Se Se Cu Cu Se Cu Nb Se Se Se Cu Cu Se Cu Nb Se Se Cu Se", "substrate_atoms": 98, "positions_from_the_learned_potential_A": [[2.91, 1.04, 6.72], [2.9, 7.4, 6.75], [2.9, 5.51, 6.81], [1.59, 5.01, 8.12], [4.22, 5.01, 8.12], [0.0, 8.01, 8.59], [2.9, 2.06, 8.1], [4.33, 3.07, 8.21], [4.4, 7.19, 8.12], [1.48, 3.07, 8.2], [1.41, 7.19, 8.12], [2.91, 5.16, 9.68], [5.81, 5.19, 9.53], [5.81, 3.1, 9.5], [2.91, 7.17, 9.63], [2.91, 0.98, 9.63], [5.81, 1.07, 9.71], [4.32, 1.07, 11.1], [1.49, 1.07, 11.1], [2.91, 4.1, 11.08], [5.81, 6.11, 11.07], [1.42, 7.19, 11.04], [1.44, 3.1, 11.09], [4.39, 7.2, 11.04], [4.37, 3.1, 11.09], [0.0, 1.03, 12.54], [2.91, 1.03, 12.54], [2.91, 7.19, 12.54], [5.81, 3.08, 12.54], [5.81, 5.14, 12.54], [2.91, 5.14, 12.54], [1.45, 5.14, 13.99], [4.36, 5.14, 13.99], [0.0, 0.0, 13.99], [2.91, 2.06, 13.99], [4.36, 3.08, 13.99], [4.36, 7.19, 13.99], [1.45, 3.08, 13.99], [1.46, 7.19, 13.99], [2.91, 5.14, 15.44], [5.81, 5.14, 15.44], [5.81, 3.08, 15.45], [2.91, 7.19, 15.45], [2.91, 1.03, 15.45], [5.81, 1.03, 15.45], [4.36, 1.03, 16.9], [1.45, 1.03, 16.9], [2.91, 4.11, 16.9], [0.0, 6.17, 16.9], [1.46, 7.2, 16.9], [1.45, 3.08, 16.9], [4.36, 7.2, 16.9], [4.36, 3.08, 16.9], [5.81, 1.03, 18.35], [2.91, 1.03, 18.35], [2.91, 7.19, 18.35], [0.0, 3.08, 18.35], [0.0, 5.14, 18.35], [2.91, 5.14, 18.35], [1.45, 5.14, 19.8], [4.36, 5.14, 19.8], [0.0, 0.0, 19.8], [2.91, 2.06, 19.8], [4.36, 3.08, 19.8], [4.36, 7.19, 19.8], [1.45, 3.08, 19.8], [1.46, 7.19, 19.8], [2.91, 5.14, 21.26], [0.0, 5.14, 21.26], [0.0, 3.08, 21.26], [2.91, 7.19, 21.26], [2.91, 1.03, 21.26], [0.0, 1.03, 21.26], [4.36, 1.04, 22.72], [1.46, 1.04, 22.72], [2.91, 4.08, 22.67], [5.81, 6.16, 22.71], [1.44, 7.2, 22.71], [1.45, 3.08, 22.71], [4.37, 7.19, 22.71], [4.37, 3.08, 22.71], [5.81, 1.01, 24.17], [2.91, 1.01, 24.2], [2.89, 7.21, 24.15], [0.02, 3.05, 24.27], [0.01, 5.15, 24.2], [2.9, 5.18, 24.06], [1.55, 5.08, 25.52], [4.28, 5.09, 25.49], [5.78, 0.01, 25.63], [2.93, 2.11, 25.64], [4.35, 3.13, 25.58], [4.37, 7.17, 25.63], [1.5, 3.11, 25.6], [1.39, 7.18, 25.66], [2.94, 5.38, 26.87], [2.87, 7.32, 27.0], [2.97, 1.08, 27.1], [5.52, 5.5, 50.88], [4.23, 7.36, 50.43], [1.09, 5.29, 48.87], [3.99, 5.24, 48.95], [2.54, 7.3, 48.83], [2.54, 3.32, 48.96], [5.41, 1.14, 47.02], [3.98, 3.19, 47.01], [4.07, 7.29, 46.95], [5.39, 5.21, 46.94], [1.07, 1.15, 45.04], [3.98, 1.14, 45.04], [2.55, 3.13, 45.04], [2.54, 7.38, 45.04], [5.42, 5.25, 43.13], [4.02, 7.31, 43.09], [4.03, 3.2, 43.09], [5.42, 1.14, 43.06], [1.07, 5.26, 41.15], [3.98, 5.25, 41.15], [2.55, 7.24, 41.15], [2.54, 3.27, 41.15], [5.42, 1.14, 39.24], [4.02, 3.2, 39.2], [4.03, 7.31, 39.2], [5.42, 5.25, 39.17], [1.07, 1.15, 37.26], [3.98, 1.14, 37.26], [2.55, 3.13, 37.26], [2.54, 7.38, 37.26], [5.42, 5.25, 35.35], [4.02, 7.31, 35.31], [4.03, 3.2, 35.31], [5.42, 1.14, 35.28], [1.07, 5.26, 33.37], [3.98, 5.25, 33.37], [2.55, 7.24, 33.36], [2.54, 3.27, 33.37], [5.22, 1.11, 31.35], [4.04, 3.17, 31.42], [4.02, 7.3, 31.4], [5.42, 5.24, 31.38], [1.01, 0.84, 29.67], [3.8, 1.16, 29.18], [2.23, 2.95, 29.89], [2.53, 7.26, 29.56], [2.86, 4.18, 28.2], [5.81, 1.35, 27.63]], "relaxed_positions_A": [[2.91, 1.04, 6.72], [2.9, 7.4, 6.75], [2.9, 5.51, 6.81], [1.59, 5.01, 8.12], [4.22, 5.01, 8.12], [0.0, 8.01, 8.59], [2.9, 2.06, 8.1], [4.33, 3.07, 8.21], [4.4, 7.19, 8.12], [1.48, 3.07, 8.2], [1.41, 7.19, 8.12], [2.91, 5.16, 9.68], [5.81, 5.19, 9.53], [5.81, 3.1, 9.5], [2.91, 7.17, 9.63], [2.91, 0.98, 9.63], [5.81, 1.07, 9.71], [4.32, 1.07, 11.1], [1.49, 1.07, 11.1], [2.91, 4.1, 11.08], [5.81, 6.11, 11.07], [1.42, 7.19, 11.04], [1.44, 3.1, 11.09], [4.39, 7.2, 11.04], [4.37, 3.1, 11.09], [0.0, 1.03, 12.54], [2.91, 1.03, 12.54], [2.91, 7.19, 12.54], [5.81, 3.08, 12.54], [5.81, 5.14, 12.54], [2.91, 5.14, 12.54], [1.45, 5.14, 13.99], [4.36, 5.14, 13.99], [0.0, 0.0, 13.99], [2.91, 2.06, 13.99], [4.36, 3.08, 13.99], [4.36, 7.19, 13.99], [1.45, 3.08, 13.99], [1.46, 7.19, 13.99], [2.91, 5.14, 15.44], [5.81, 5.14, 15.44], [5.81, 3.08, 15.45], [2.91, 7.19, 15.45], [2.91, 1.03, 15.45], [5.81, 1.03, 15.45], [4.36, 1.03, 16.9], [1.45, 1.03, 16.9], [2.91, 4.11, 16.9], [0.0, 6.17, 16.9], [1.46, 7.2, 16.9], [1.45, 3.08, 16.9], [4.36, 7.2, 16.9], [4.36, 3.08, 16.9], [5.81, 1.03, 18.35], [2.91, 1.03, 18.35], [2.91, 7.19, 18.35], [0.0, 3.08, 18.35], [0.0, 5.14, 18.35], [2.91, 5.14, 18.35], [1.45, 5.14, 19.8], [4.36, 5.14, 19.8], [0.0, 0.0, 19.8], [2.91, 2.06, 19.8], [4.36, 3.08, 19.8], [4.36, 7.19, 19.8], [1.45, 3.08, 19.8], [1.46, 7.19, 19.8], [2.91, 5.14, 21.26], [0.0, 5.14, 21.26], [0.0, 3.08, 21.26], [2.91, 7.19, 21.26], [2.91, 1.03, 21.26], [0.0, 1.03, 21.26], [4.36, 1.04, 22.72], [1.46, 1.04, 22.72], [2.91, 4.08, 22.67], [5.81, 6.16, 22.71], [1.44, 7.2, 22.72], [1.45, 3.08, 22.71], [4.37, 7.19, 22.72], [4.37, 3.08, 22.71], [5.81, 1.02, 24.17], [2.91, 1.01, 24.2], [2.9, 7.2, 24.16], [0.02, 3.05, 24.27], [0.01, 5.15, 24.2], [2.91, 5.17, 24.07], [1.55, 5.08, 25.52], [4.28, 5.09, 25.5], [5.78, 0.02, 25.63], [2.94, 2.11, 25.64], [4.35, 3.13, 25.59], [4.37, 7.17, 25.64], [1.51, 3.11, 25.61], [1.39, 7.18, 25.67], [2.93, 5.38, 26.88], [2.87, 7.32, 27.0], [2.98, 1.09, 27.12], [5.52, 5.48, 50.91], [4.24, 7.34, 50.46], [1.09, 5.27, 48.9], [3.99, 5.23, 48.98], [2.54, 7.28, 48.86], [2.55, 3.3, 48.99], [5.42, 1.13, 47.05], [3.98, 3.17, 47.04], [4.08, 7.27, 46.98], [5.4, 5.2, 46.97], [1.08, 1.13, 45.07], [3.98, 1.12, 45.07], [2.55, 3.11, 45.07], [2.54, 7.36, 45.07], [5.42, 5.24, 43.16], [4.03, 7.29, 43.12], [4.03, 3.18, 43.12], [5.42, 1.12, 43.09], [1.08, 5.24, 41.18], [3.98, 5.23, 41.18], [2.55, 7.22, 41.18], [2.54, 3.25, 41.18], [5.42, 1.12, 39.27], [4.03, 3.18, 39.23], [4.03, 7.29, 39.23], [5.42, 5.23, 39.2], [1.08, 1.13, 37.29], [3.98, 1.12, 37.29], [2.55, 3.11, 37.29], [2.54, 7.36, 37.29], [5.42, 5.24, 35.38], [4.03, 7.29, 35.34], [4.03, 3.18, 35.34], [5.42, 1.12, 35.31], [1.08, 5.24, 33.4], [3.98, 5.23, 33.4], [2.55, 7.22, 33.39], [2.54, 3.25, 33.4], [5.21, 1.09, 31.37], [4.02, 3.16, 31.46], [4.0, 7.27, 31.41], [5.41, 5.22, 31.4], [1.01, 0.87, 29.71], [3.79, 1.18, 29.18], [2.23, 2.97, 29.9], [2.52, 7.28, 29.58], [2.82, 4.15, 28.18], [5.82, 1.38, 27.64]], "largest_force_eV_per_A": 0.062}, "notes_on_the_results": {"warnings": ["Mg₂GeO₄'s bare levels, and so the dipole, are those of its partly filled plane, and may be far from a real surface's. So may the line-up, where the crystals hardly bond.", "In the slab of Cu₃NbSe₄, the elements' potentials have shifted from the bulk's by amounts that differ by 0.25 eV, and their mean places its edges.", "Cu₃NbSe₄'s bare levels, and so the dipole, are those of its partly filled plane, and may be far from a real surface's. So may the line-up, where the crystals hardly bond.", "The joined cell has rearranged, moving an atom of Cu in Cu₃NbSe₄ by 1.7 Å, and another search could end elsewhere.", "The crystals have begun to react or mix, and the values include that. These atoms have lost at least half of their shortest bonds to their own crystal, and are bonded to the other: 1 Cu of Cu₃NbSe₄ (from Se to O).", "Alone, the slab of Cu₃NbSe₄ has rearranged, moving an atom of Cu by 3.5 Å. Its bare levels are that slab's, and the work is measured against it."]}, "run_times": ["structure search with the learned potential PET-MAD and D3 (146 atoms): 400 s on 16 vCPUs (AMD EPYC).", "r²SCAN+rVV10 potentials and edges of a bulk crystal in our DFT code, 2 runs (8 to 14 atoms): 4 to 6 s each on 16 vCPUs (AMD EPYC).", "HSE06 band edges of a bulk crystal in our DFT code, 2 runs (8 to 14 atoms): 12 to 23 s each on 16 vCPUs (AMD EPYC).", "r²SCAN+rVV10 relaxation of a slab in our DFT code, 5 runs (48 to 146 atoms): 72 to 512 s each on 16 vCPUs (AMD EPYC, Intel Xeon).", "r²SCAN+rVV10 single point of a slab in our DFT code, 5 runs (48 to 146 atoms): 69 to 537 s each on 16 vCPUs (AMD EPYC, Intel Xeon)."]}